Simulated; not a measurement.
{"formula": "MgIn19", "space_group": "P4/mmm", "property": "orbital make-up of the electronic states", "method": {"name": "r²SCAN, with Löwdin's projections of the states", "program": "our DFT code", "known_error": "In our tests on 61 crystals, our DFT code and VASP agreed within 0.05 eV on a centre and 1 point on a share nine times in ten, but another choice of orbitals often changes a share by 10 to 60% of itself, and typically moves a centre by 0.1 eV, or by 0.3 for an early metal's d and 0.7 for a metal's p."}, "notes": ["Our DFT code projects the states on free atoms' orbitals, made orthogonal by Löwdin's method, and our own script averages over energy, so counts and shares are approximate.", "A shell's centre is the mean energy of the middle 80% of its filled states, over all its element's atoms, and its marks are the means around their 10% and 90% points. Its count includes its share of the bonds, so a formally empty shell has one too.", "Energies are from the Fermi level, and states are counted down to −17 eV. A shell may have gaps between its marks, so its centre is a mean and needn't be a level. Weight in a distant band can pull a mark far out, and the centre too.", "Densities of states are of both spins, and are converged to about 5%, except beside narrow peaks and in dips. Those at the Fermi level are averaged over about 0.1 eV, so beside a steep edge they take in its tail.", "The rest of the states lies in shells that aren't named, such as most elements' outer s, or in no orbital, as between the atoms. Most metals' empty p shells aren't projected on, so their neighbours' counts and shares take in part of that weight.", "These states are calculated without spin–orbit coupling, which would split In 5p."], "values": {"filled_shells": {"In 5s": {"electrons_per_atom": 1.3, "centre_eV": -4.54, "lower_mark_eV": -8.4, "upper_mark_eV": -1.0}, "In 5p": {"electrons_per_atom": 1.8, "centre_eV": -3.61, "lower_mark_eV": -7.8, "upper_mark_eV": -0.6}}, "states_at_the_fermi_level_per_eV_per_atom": 0.41, "mean_states_per_eV_per_atom_in_ranges_from_the_fermi_level": {"−1.5 to 0 eV": 0.43, "−0.3 to 0 eV": 0.41, "0 to 0.3 eV": 0.44, "0 to 1.5 eV": 0.46}, "shares_at_the_fermi_level_percent": {"In 5p": 65, "In 5s": 31, "the rest": 4}, "states_at_the_fermi_level_per_eV_per_atom_of_its_element": {"In 5s": 0.13, "In 5p": 0.28}}, "structure": {"cell": {"a": 4.666, "c": 23.782}, "sites": [["Mg", "1a", 0, 0, 0], ["In", "1c", 0.5, 0.5, 0], ["In", "2e", 0, 0.5, 0.5], ["In", "2g", 0, 0, 0.1958], ["In", "2g", 0, 0, 0.3985], ["In", "2h", 0.5, 0.5, 0.1955], ["In", "2h", 0.5, 0.5, 0.3985], ["In", "4i", 0, 0.5, 0.095], ["In", "4i", 0, 0.5, 0.2972]], "relaxed_in": "r²SCAN", "starting_structure": "a guess, made by putting other elements into another crystal's structure, and relaxing or resizing it with learned potentials"}, "ground_state": {"method": "r²SCAN", "program": "our DFT code", "energy_above_hull_meV_per_atom": 22, "magnetic_order": "none"}, "notes_on_the_results": {"notes": ["Within 1.5 eV of the Fermi level the density of states, per eV and atom and averaged over about 0.1 eV, is highest (0.50) at the upper end of that range. Within 1.5 eV of the Fermi level it is lowest (0.38) at the lower end of that range.", "The remaining notes are on the crystal's structure and ground state.", "Another structure of this formula, one built by analogy with a form of MgCd₄In₁₅, in space group P4/mmm, which starts out like the crystal and relaxes to a lower minimum, lies 5 meV per atom below the crystal."]}, "run_times": {"this_property": ["Our DFT code, r²SCAN single point with density of states (20 atoms, 192 k-points, 588-point k-mesh for the density of states): 64 s on 16 vCPUs (Intel Xeon)."]}}